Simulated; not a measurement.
{"formula": "YCu4Al8Si", "space_group": "I4/mmm", "property": "orbital make-up of the electronic states", "method": {"name": "r²SCAN, with Löwdin's projections of the states", "program": "our DFT code", "known_error": "In our tests on 61 crystals, our DFT code and VASP agreed within 0.05 eV on a centre and 1 point on a share nine times in ten, but another choice of orbitals often changes a share by 10 to 60% of itself, and typically moves a centre by 0.1 eV, or by 0.3 for an early metal's d and 0.7 for a metal's p."}, "notes": ["Our DFT code projects the states on free atoms' orbitals, made orthogonal by Löwdin's method, and our own script averages over energy, so counts and shares are approximate.", "A shell's centre is the mean energy of the middle 80% of its filled states, over all its element's atoms, and its marks are the means around their 10% and 90% points. Its count includes its share of the bonds, so a formally empty shell has one too.", "Energies are from the Fermi level, and states are counted down to −12 eV, or −17 for Y 4d, Al 3p and Si 3p. A shell may have gaps between its marks, so its centre is a mean and needn't be a level. Weight in a distant band can pull a mark far out, and the centre too.", "Densities of states are of both spins, and are converged to about 5%, except beside narrow peaks and in dips. Those at the Fermi level are averaged over about 0.1 eV, so beside a steep edge they take in its tail.", "The rest of the states lies in shells that aren't named, such as most elements' outer s, or in no orbital, as between the atoms. Most metals' empty p shells aren't projected on, so their neighbours' counts and shares take in part of that weight.", "The d shell of Y is wide enough to take in part of the neighbours' states, so its weight in the filled states and at the Fermi level can be too high."], "structure": {"cell": {"a": 5.76, "c": 27.355}, "sites": [["Y", "4d", 0, 0.5, 0.25], ["Cu", "2a", 0, 0, 0], ["Cu", "2b", 0, 0, 0.5], ["Cu", "4e", 0, 0, 0.207], ["Cu", "8g", 0, 0.5, 0.1044], ["Al", "16m", 0.2459, 0.2459, 0.1551], ["Al", "16m", 0.2498, 0.2498, 0.4478], ["Si", "4e", 0, 0, 0.2892]], "relaxed_in": "r²SCAN", "starting_structure": "a guess, made by putting other elements into another crystal's structure, and relaxing or resizing it with learned potentials"}, "values": {"filled_shells": {"Y 4d": {"electrons_per_atom": 2.3, "centre_eV": -2.73, "lower_mark_eV": -7.1, "upper_mark_eV": -0.5}, "Cu 3d": {"electrons_per_atom": 9.7, "centre_eV": -4.37, "lower_mark_eV": -5.2, "upper_mark_eV": -3.5}, "Al 3p": {"electrons_per_atom": 2.3, "centre_eV": -3.77, "lower_mark_eV": -8.1, "upper_mark_eV": -0.8}, "Si 3p": {"electrons_per_atom": 3.1, "centre_eV": -3.71, "lower_mark_eV": -6.7, "upper_mark_eV": -1.3}}, "states_at_the_fermi_level_per_eV_per_atom": 0.22, "mean_states_per_eV_per_atom_in_ranges_from_the_fermi_level": {"−1.5 to 0 eV": 0.31, "−0.3 to 0 eV": 0.23, "0 to 0.3 eV": 0.22, "0 to 1.5 eV": 0.26}, "shares_at_the_fermi_level_percent": {"Al 3p": 54, "Y 4d": 15, "Si 3p": 6, "Cu 3d": 5, "the rest": 20}, "states_at_the_fermi_level_per_eV_per_atom_of_its_element": {"Y 4d": 0.47, "Cu 3d": 0.04, "Al 3p": 0.21, "Si 3p": 0.2}}, "ground_state": {"method": "r²SCAN", "program": "our DFT code", "energy_above_hull_meV_per_atom": 0, "magnetic_order": "none"}, "notes_on_the_results": {"notes": ["Within 1.5 eV of the Fermi level the density of states, per eV and atom and averaged over about 0.1 eV, is highest (0.49) at +1.45 eV. Within 1.5 eV of the Fermi level it is lowest (0.16) at +0.60 eV."]}, "run_times": {"this_property": ["Our DFT code, r²SCAN single point with density of states (28 atoms, 7×7×7 k-mesh, 12×12×12 k-mesh for the density of states): 93 s on 16 vCPUs (Intel Xeon)."]}}